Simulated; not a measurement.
{"title": "Diffusion of Mg through TaC, as an interstitial", "series": ["Guests in TaC, between the sites", "Mg in conducting carbides, between the sites"], "method": "Plane-wave PAW DFT in our DFT code, in a neutral periodic cell of the ideal crystal, of fixed size, at 0 K, with no zero-point energy or spin–orbit coupling. The learned potential PET-OMat-S 1.0 proposed starting structures, and gives none of the values. r²SCAN relaxed them with quicker settings: a 2×2×2 k-mesh, a smearing of 0.2 eV, coarser grids, larger cores for a host's late metals, and plane waves that fade out around 390 eV. r²SCAN's energies are single points at those structures, on a 5×5×5 mesh (interpolated from a coarser one) with that cutoff at 390 eV and a search for lower electronic and magnetic states, and are extrapolated from a smearing of 0.1 eV to none. PBEsol, RPBE and optB86b-vdW gave single points on the coarse mesh, with spin only where r²SCAN has moments and with those structures stretched to each one's own lattice, and take r²SCAN's correction for the mesh. Tantalum has 13 valence electrons.", "search": "The potential found 4 forms and tried 38 paths between them. r²SCAN then made 9 relaxations, screened the saddles that could matter by single points, and made 1 climbing-image elastic band, from bent starts. No saddle's vibrations were calculated. The search lets the guest push out a host atom that stays near, but adds no other defect to the ideal crystal. This is diffusion through the perfect lattice, while in a real film grain boundaries are often much faster.", "definitions": "The migration barrier is the highest saddle of the lowest path found on which the guest can travel without end, over the defect's lowest form. The highest saddle over the guest's own element is the solution energy plus the barrier. The guest comes from hexagonal close-packed Mg. The host's formation energy takes its carbon from diamond. A relaxation volume is by how much the defect would swell a free crystal, and directions are on the conventional cell's three axes.", "known_errors": "Interstitials' barriers in compounds haven't been checked against measurements. In tests, a final mesh 1.6 times as dense moved 9 barriers by 0.01 eV on average (0.4% of their size, and 0.03 eV at most), and 21 vacancies' formation energies by 0.03 eV on average (1.4% of their size, and 0.13 eV at most). Cells of twice the size moved 14 barriers by 0.09 eV on average (3.0% of their size, and 0.39 eV at most), and 12 vacancies' formation energies by 0.07 eV on average (2.3% of their size, and 0.29 eV at most). VASP in our DFT code's place moved 7 barriers by 0.01 eV on average (0.3% of their size, and 0.02 eV at most), and 4 vacancies' formation energies by 0.01 eV on average (0.3% of their size, and 0.02 eV at most). The search can miss a lower path or form. Of 53 routes that a test searched again, twice as hard and with other potentials, 4 ended with a saddle or a resting form over 0.1 eV lower, and 2 with one that much higher, by up to 23% of the barrier. ", "host": {"name": "TaC", "structure": "rock salt", "space_group": "Fm-3m (225)", "r²SCAN lattice constants, Å": [4.462, 4.462, 4.462], "r²SCAN bulk modulus, GPa": 336, "supercell": "128 sites, at least 12.62 Å from their images", "formation energy, eV per atom": {"r²SCAN": -0.74, "PBEsol": -0.68, "RPBE": -0.65, "optB86b-vdW": -0.7}, "r²SCAN mean Bader charges, e": {"Ta": 2.01, "C": -2.01}, "r²SCAN chemical potentials, in eV from the pure elements'": {"Ta-rich (where C vacancies cost nothing)": {"Ta": -0.85, "C": -0.63}, "C-rich": {"Ta": -1.48, "C": 0.0}}}, "values": {"migration barrier, eV": {"r²SCAN": 1.68, "PBEsol": 1.68, "RPBE": 1.59, "optB86b-vdW": 1.68}, "solution energy, eV": {"r²SCAN": 9.72, "PBEsol": 9.96, "RPBE": 9.73, "optB86b-vdW": 9.64}, "highest saddle over the guest's own element, eV": {"r²SCAN": 11.41, "PBEsol": 11.64, "RPBE": 11.32, "optB86b-vdW": 11.32}, "directions": "That barrier is for travel in all three dimensions.", "agreement": "r²SCAN, PBEsol, RPBE and optB86b-vdW put the migration barrier from 1.59 to 1.68 eV, a spread of 5% of r²SCAN's value."}, "rates": {"about": "Each is log₁₀ of a rate in s⁻¹, as ν exp(−E/kT) with that functional's energy. ν is 8.1 THz, the frequency in a sine-shaped well of the limiting hop's r²SCAN height, length and mass. That leaves out the entropy and the number of equivalent hops, which can add two or more decades, and an error of 0.1 eV is 0.75 decades at 400 °C.", "one interstitial's passages over the highest saddle": {"100 °C": {"r²SCAN": -9.8, "PBEsol": -9.8, "RPBE": -8.5, "optB86b-vdW": -9.8}, "400 °C": {"r²SCAN": 0.3, "PBEsol": 0.3, "RPBE": 1.0, "optB86b-vdW": 0.3}, "800 °C": {"r²SCAN": 5.0, "PBEsol": 5.0, "RPBE": 5.5, "optB86b-vdW": 5.0}}}, "the lowest form, in r²SCAN": {"form": "The guest lies off the sites, 1.93 Å from the nearest.", "guest's nearest atoms' distances, Å": {"C": [1.99, 1.99, 1.99, 1.99], "Ta": [2.34, 2.34, 2.34, 2.34]}, "guest's Bader charge, e": 1.55, "guest's Bader volume, Å³": 3.7, "guest's moment, μB": 0.0, "relaxation volume, Å³": 18.9, "atoms around the guest (x y z from it, Å)": "C -1.15 -1.15 -1.15; C -1.15 1.15 1.15; C 1.15 1.15 -1.15; C 1.15 -1.15 1.15; Ta 1.35 1.35 1.35; Ta -1.35 1.35 -1.35; Ta -1.35 -1.35 1.35; Ta 1.35 -1.35 -1.35"}, "the highest saddle, in r²SCAN": {"on a hop in which": "the guest moves 2.23 Å", "guest's nearest atoms' distances, Å": {"C": [1.89, 1.89], "Ta": [2.21, 2.22]}, "guest's Bader charge, e": 1.56, "guest's Bader volume, Å³": 4.0, "guest's moment, μB": 0.0, "relaxation volume, Å³": 20.9, "atoms around the guest (x y z from it, Å)": "C -1.36 0.00 1.31; C 1.31 0.00 -1.36; Ta 1.56 0.00 1.56; Ta -1.57 0.01 -1.57; C 1.10 2.11 1.10; C 1.11 -2.12 1.10; C -1.14 -2.13 -1.14; C -1.14 2.14 -1.14; Ta -1.20 -2.25 1.16; Ta 1.16 -2.25 -1.20; Ta -1.20 2.25 1.16; Ta 1.16 2.25 -1.20"}, "path": {"about": "Energies here are r²SCAN's with the quicker settings, over form A, which is the lowest with the final ones. These hops can be repeated without end, and each round advances the guest by 2.23 Å along [0 1 0] on average.", "forms": {"A": {"energy, eV": 0.0, "form": "The guest lies off the sites, 1.93 Å from the nearest."}}, "hops": [{"from": "A", "to": "A", "in which": "the guest moves 2.23 Å", "top, eV": 1.65}]}, "run_times": ["r²SCAN relaxation of the perfect supercell, in our DFT code (128 atoms): 65 s on 16 vCPUs (AMD EPYC).", "r²SCAN single points at the full cutoff, on the fine mesh with a search for lower electronic states, and on the coarse mesh, in our DFT code (128 atoms): 639 s on 16 vCPUs (AMD EPYC).", "single points in PBEsol, RPBE, optB86b-vdW, in our DFT code (128 atoms): 100 s on 8 vCPUs (AMD EPYC).", "relaxations of a reference crystal or molecule in each functional, in our DFT code, 8 runs (1 to 8 atoms): 4 to 13 s each on 8 vCPUs (AMD EPYC).", "a search for forms and paths with the learned potential PET-OMat-S 1.0, which only proposes structures (129 atoms): 534 s on 8 vCPUs (AMD EPYC).", "a stretch of the search for the lowest path, which is many r²SCAN relaxations and elastic bands, in our DFT code (129 atoms): 53 s on one H100.", "r²SCAN single points at the full cutoff, on the fine mesh with a search for lower electronic states, and on the coarse mesh, in our DFT code, 2 runs (129 atoms): 30 to 35 s each on one H100.", "single points in PBEsol, RPBE, optB86b-vdW, in our DFT code (129 atoms): 16 s on one H100."]}